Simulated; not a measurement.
{"film": "amorphous In–Ga–Zn oxide (In:Ga:Zn = 2:1:1)", "defect": "one added F", "series": "Added F atoms in amorphous In–Ga–Zn oxide (In:Ga:Zn = 2:1:1), from site to site", "method": "Plane-wave PAW DFT in our DFT code, at the one k-point (¼, ¼, ¼) and at the film's own fixed lattice. r²SCAN found the structures, with the middle of a smooth cutoff at 330 eV in the searches and then at 540 eV. HSE06, DD-PBE0 and HISS are single points at those structures, at 510 eV. DD-PBE0 has 1/ε∞ = 0.267 of exact exchange, by the film's calculated ε∞, and HISS is a double range-separated hybrid. An even number of electrons was relaxed without spin, and then tested for a lower magnetic state in r²SCAN, but not in the hybrids. \"HSE06, relaxed\" is no single point, but has each structure converged again in HSE06. At each charge DFT relaxed starting structures about the site. Where a first round of those gave a form of the wanted sort, with an even number of electrons, a learned potential proposed more. The lowest form of that sort was taken, which needn't be the lowest in the cell. Where hops were searched, it then settled, step by step, into any lower minimum that it reaches with its charge kept, either over less than 0.2 eV or, if that minimum is no hop away, by a way no higher than its lowest hop. The film wasn't annealed about it. Only the ion F⁻ was searched, between the film's atoms or in the place of an O that it pushes out. The first starts lay within about 3.5 Å of the chosen O, and were followed wherever they relaxed to. A hop moves the defect by over 1.5 Å, or changes which anions are bonded to each other. It keeps its charge all the way, and in r²SCAN has a barrier back of at least 0.15 eV. Ways on which the charge leaves for a band weren't aimed at, and don't count. A move of under 2.5 Å counts only if the ion both loses a metal and gains one. Changing places with an O was hardly searched. A hop may only cross the void that it's in, and leaving that can take several times as much, so the lowest doesn't show how mobile it is. A hop's barrier is r²SCAN's highest saddle over the start, with no zero-point energy or correction for images. Where it has several, those within 0.1 eV of that one were tested too, and some lower ones, as where its prefactor is large. Its rate adds the waiting time over any of them that lengthens the wait by a quarter or more in some method. An untested one may still be the slowest. A rate is along that one way, and counts no time in any minimum but the start. A hop's end may fall further. A single hop may be undone, so these aren't the activation energies of diffusion. Climbing-image nudged elastic bands (NEBs) ran towards the likeliest neighbouring minima. A saddle was sought at each hump, and any that converged was relaxed down both sides, until saddles, or NEBs with no hump, joined the two ends, or a few rounds had run. The lowest hops found are given, with each sort of end in turn. Rates are from harmonic transition-state theory with quantum modes and no thermal expansion, times Skodje and Truhlar's tunnelling factor for a parabolic barrier. A prefactor is one saddle's rate divided by exp(−barrier/kT), so it includes the zero-point energy, which the barrier leaves out. Every method's rate has r²SCAN's prefactor, in which any other mode within 15 cm⁻¹ of zero counts as 15. The modes are the whole cell's, at the lower cutoff. Structures and charges are r²SCAN's. A way that was still unjoined after a few rounds of NEBs was dropped, unless those put it under every joined hop, in which case more were run. In, Ga and Zn count as bonded to O, F or N within 2.65, 2.35 and 2.5 Å, and to Cl within 0.35 more. Two anions are bonded within 2.1 Å, or 2.3 with Cl. A metal's count of O leaves out an added O₂. Its bond to O is broken or made if it passes that length by 0.15 Å on both sides.", "film's_making": "The film is modelled by 8 cubic, periodic and stoichiometric cells of 171 atoms, with no surface and no hydrogen of their own. A learned potential cooled each from a melt, at 10 K/ps from 1,900 to 700 K, at no pressure. r²SCAN relaxed the cells to zero pressure, though a cube keeps a shear stress of about 1 GPa, and aged them: it put a vacancy (neutral, and +2) or a proton at each O, or a hydride beside each metal atom, relaxed, undid that and relaxed again, and kept any form that was over 0.04 eV lower with no O–O or metal–metal bond. A wider search can still find lower ones. A sputtered or ALD film isn't made so, and its structure may differ.", "known_errors": "At 14 sites of seven such defects in two compositions, r²SCAN's search was repeated with about twice the starts and paths. Two, of F and Cl in an O's place, found lower starts and hadn't ended. Of the others' 14 lowest barriers, eight stayed within 0.05 eV, and six fell, by 3 to 23%, so a lower hop is often missed. Converged again in cells four times as large, in r²SCAN at the lower cutoff, 13 barriers moved by 0.06 eV (root mean square; 4% of their mean), and one of them by about 20%. Another, which moves 26 atoms, didn't converge there. At the same structures, 94 r²SCAN barriers, none of them O₂'s, differed in VASP by 0.05 eV (root mean square; 4% of their mean), and the oxide ion's by 9%. Against the RPA at the same structures, 131 barriers of F, Cl, N₂ and the oxide ion differed by 8% in r²SCAN, 4% in HSE06, 5% in DD-PBE0 and 14% in HISS (root mean squares, over their mean of 1.3 eV). These defects' prefactors weren't tested, and nor was the harmonic approximation.", "lab_check": "We know of no measured barrier or rate that is surely this defect's, so these values are unchecked.", "cell": {"atoms": "In36 Ga18 Zn18 O99", "side_Å": 13.0, "film's_density_g/cm³": 6.1}, "site": "cell 6, site 131, an O that was chosen at random, apart from its cell's others", "charges": [{"charge": "−1", "start": {"it_is": "a fluoride ion", "its_anions": [{"atom": "F", "its_metals_(and_how_many_O_each_has)": "In at 2.26 Å (6 O), In at 2.44 Å (5 O), In at 2.47 Å (5 O)", "Bader_charge_e": -0.82}]}, "search": "21 relaxations at neighbouring places, 26 NEBs and 26 saddles, some of which may be the same", "hops": [{"hop": "F moves to another place", "its_move_Å": 4.48, "its_metals": {"kept": "none", "lost": "In3", "gained": "InGa"}, "saddles_on_the_way": 3, "film's_change": {"furthest_move": "F by 4.48 Å", "move_over_0.5_Å": "1 F, 3 O and 1 Zn", "bonds_broken": "1 Ga–O and 1 Zn–O", "bonds_made": "1 Zn–O"}, "saddle": {"its_unstable_mode_moves_most": "F", "its_anions": [{"atom": "F", "its_metals_(and_how_many_O_each_has)": "Ga at 2.13 Å (4 O), In at 2.13 Å (5 O), In at 2.63 Å (6 O)", "Bader_charge_e": -0.82}], "atoms_within_3.5_Å_of_the_moving_F_xyz": "F 0.00 0.00 0.00; Ga -0.32 1.82 -1.05; In -0.19 -1.39 1.61; O -0.24 -2.33 -0.35; O -0.09 2.30 0.71; O 0.63 0.84 -2.27; In -0.02 -1.22 -2.33; O -2.05 1.08 -1.30; O 1.41 -0.31 2.33; Zn -2.77 -0.35 -0.11; In 1.59 1.70 1.91; O -2.25 -1.12 1.70; Ga 1.72 -2.72 -0.21; O 2.92 1.39 0.09; O 1.96 -2.04 -2.01", "imaginary_wavenumber_cm⁻¹": 87}, "end": {"it_is": "a fluoride ion", "its_anions": [{"atom": "F", "its_metals_(and_how_many_O_each_has)": "Ga at 1.94 Å (4 O), In at 2.24 Å (5 O)", "Bader_charge_e": -0.81}]}, "end_over_the_start_eV": {"r²SCAN": 0.22, "HSE06": 0.2, "DD-PBE0": 0.19, "HISS": 0.16, "HSE06, relaxed": 0.19}, "barrier_eV": {"r²SCAN": 1.42, "HSE06": 1.43, "DD-PBE0": 1.43, "HISS": 1.48, "HSE06, relaxed": 1.42}, "barrier's_range_across_methods": {"eV": 0.07, "percent_of_their_mean": 5}, "zero-point_change_eV": 0.0, "rates": {"100 °C": {"prefactor_THz": 8.4, "log10_of_the_rate_per_second": {"r²SCAN": -6.2, "HSE06": -6.3, "DD-PBE0": -6.4, "HISS": -7.1, "HSE06, relaxed": -6.2}, "range_in_decades": 0.9}, "250 °C": {"prefactor_THz": 8.8, "log10_of_the_rate_per_second": {"r²SCAN": -0.7, "HSE06": -0.8, "DD-PBE0": -0.9, "HISS": -1.3, "HSE06, relaxed": -0.7}, "range_in_decades": 0.6}, "400 °C": {"prefactor_THz": 8.9, "log10_of_the_rate_per_second": {"r²SCAN": 2.3, "HSE06": 2.3, "DD-PBE0": 2.2, "HISS": 1.9, "HSE06, relaxed": 2.3}, "range_in_decades": 0.5}}}, {"hop": "F moves to another place", "its_move_Å": 3.87, "its_metals": {"kept": "In", "lost": "In2", "gained": "In2"}, "saddles_on_the_way": 1, "film's_change": {"furthest_move": "F by 3.87 Å", "move_over_0.5_Å": "1 F and 5 O", "bonds_broken": "1 In–O and 1 Zn–O", "bonds_made": "1 In–O and 1 Zn–O"}, "saddle": {"its_unstable_mode_moves_most": "F", "its_anions": [{"atom": "F", "its_metals_(and_how_many_O_each_has)": "In at 2.04 Å (5 O), In at 2.16 Å (5 O)", "Bader_charge_e": -0.8}], "atoms_within_3.5_Å_of_the_moving_F_xyz": "F 0.00 0.00 0.00; In 0.14 2.03 0.08; In 1.35 -0.68 -1.55; O -0.87 -0.94 1.95; O 0.58 -2.42 -0.39; Ga 0.54 -2.07 1.38; O 2.37 0.86 -0.45; O -0.35 1.73 -1.95; O -2.57 -0.43 -0.58; O -0.52 -1.01 -2.47; In -1.50 -2.27 -0.98; O 0.14 1.95 2.14; In -2.74 0.13 1.40; In -2.00 0.61 -2.38; O 2.01 -1.32 2.24; In 0.23 0.07 3.44", "imaginary_wavenumber_cm⁻¹": 51}, "end": {"it_is": "a fluoride ion", "its_anions": [{"atom": "F", "its_metals_(and_how_many_O_each_has)": "In at 2.16 Å (5 O), In at 2.31 Å (5 O), In at 2.39 Å (5 O)", "Bader_charge_e": -0.81}]}, "end_over_the_start_eV": {"r²SCAN": 1.09, "HSE06": 1.16, "DD-PBE0": 1.17, "HISS": 1.21, "HSE06, relaxed": 1.11}, "barrier_eV": {"r²SCAN": 1.59, "HSE06": 1.57, "DD-PBE0": 1.57, "HISS": 1.55, "HSE06, relaxed": 1.57}, "barrier's_range_across_methods": {"eV": 0.03, "percent_of_their_mean": 2}, "zero-point_change_eV": 0.01, "rates": {"100 °C": {"prefactor_THz": 0.93, "log10_of_the_rate_per_second": {"r²SCAN": -9.5, "HSE06": -9.2, "DD-PBE0": -9.2, "HISS": -9.0, "HSE06, relaxed": -9.2}, "range_in_decades": 0.5}, "250 °C": {"prefactor_THz": 1.0, "log10_of_the_rate_per_second": {"r²SCAN": -3.3, "HSE06": -3.1, "DD-PBE0": -3.1, "HISS": -3.0, "HSE06, relaxed": -3.1}, "range_in_decades": 0.3}, "400 °C": {"prefactor_THz": 1.1, "log10_of_the_rate_per_second": {"r²SCAN": 0.1, "HSE06": 0.3, "DD-PBE0": 0.3, "HISS": 0.4, "HSE06, relaxed": 0.3}, "range_in_decades": 0.3}}}], "barriers_of_the_other_hops_that_were_found,_in_r²SCAN_at_the_lower_cutoff_eV": [1.64, 1.65, 2.36, 2.36, 2.38]}], "note_on_the_runs": "A run of rough relaxations has up to four, with the time of all and the steps of the longest.", "run_times": ["rough r²SCAN relaxations of a search, in our DFT code, 6 runs (172 atoms): 151 to 1,930 s each on 4 vCPUs (AMD EPYC, Intel Xeon).", "rough r²SCAN bands, with their saddles and descents, in our DFT code, 26 runs (172 atoms): 317 to 7,941 s each on 4 vCPUs (AMD EPYC, Intel Xeon).", "r²SCAN saddle search and single point, in our DFT code, 2 runs (172 atoms): 329 to 675 s each on 8 vCPUs (Intel Xeon).", "single points in HSE06, DD-PBE0, HISS, with the search for lower states, in our DFT code, 4 runs (172 atoms): 40 to 44 s each on one H100.", "HSE06 saddle search and single point, in our DFT code, 2 runs (172 atoms): 31 to 35 s each on one H100.", "r²SCAN relaxation and single point, in our DFT code, 2 runs (172 atoms): 410 to 440 s each on 8 vCPUs (Intel Xeon).", "HSE06 relaxation and single point, in our DFT code, 2 runs (172 atoms): 24 to 30 s each on one H100.", "the whole cell's rough r²SCAN force constants, by finite differences, in our DFT code, 3 runs (172 atoms): 213 to 232 s each on one H100."]}